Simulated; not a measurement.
{"property": "how strain changes a point defect's energies", "host": "wurtzite AlN", "formula": "AlN", "defect": "Hg on a site of Al", "symbol": "Hg_Al", "method": "Plane-wave PAW DFT, in a supercell of 300 sites with one k-point at Γ, Gaussian smearing of 0.01 eV and no symmetry, at 0 K and without vibrations, dispersion or spin–orbit coupling. Each charge starts from its own lowest site, structure and spin, which a search of many sites, rebonded shapes and random moves had found in r²SCAN and HSE06, without strain. HSE06 relaxed the atoms to 0.005 eV/Å without strain, and to 0.01 at each strain of the series. DD-r²SCAN and r²SCAN each moved the atoms again, without strain. Each method has its own lattice and elastic constants, and its cutoff's middle is 510 eV in HSE06, 570 eV in DD-r²SCAN and 570 eV in r²SCAN. DD-r²SCAN is a dielectric-dependent global hybrid on r²SCAN, whose 23.6% of exact exchange is the inverse of r²SCAN's optical permittivity. G₀W₀ gives only the slope of the host's gap, on r²SCAN's orbitals and lattice and among 6×6×2 k-points, and warned that its gap or screening isn't converged. Each relaxed cell was searched for lower electronic states, with an open shell's net spin held. A strained one starts from the unstrained structure and magnetic order, so another form may come lower under strain. Dipoles come from the stress less the perfect supercell's, averaged over the defect's own symmetry. Charged formation energies have Kumagai and Oba's correction, with r²SCAN's static permittivity and its slope in the strain. Their dipoles take the band edge's own slope, in place of the program's estimated offset.", "known_error": "Against measurements, and as a share of their mean size, HSE06 missed the volumes of 12 dopants in Si, Ge, GaAs and diamond by 20% on average, the pressure shifts of 16 levels in Si, Ge, GaAs and InP by 19%, and the traceless dipoles of 6 defects in Si and diamond by 26%, with every clear sign right. Most of those levels' shifts are largely the band's own. No other host was checked, and so no oxide or nitride.", "definitions": "Strain and stress are positive in tension. The conventional cell's a lies along x and its b in the plane of x and y, and tensors are listed as xx, yy, zz, yz, xz and xy. The elastic dipole is minus the formation energy's slope in the strain, with the atoms' chemical potentials fixed. The relaxation volume is that energy's slope in the pressure, where 1 Å³ is 6.24 meV/GPa. It's the crystal's change of volume at a fixed number of sites. An atom's listed neighbours are only its nearest, and may leave out bonds that are over about a tenth longer. A charged defect's values depend on where its electrons go, and have the Fermi level tied to the valence band's top unless they name the conduction band. Where a strain splits either edge, dipoles and slopes take its mean, while the series takes the highest valence state and the lowest conduction one. Under biaxial strain the crystal is a film on the named plane with a free face, and under uniaxial stress a bar along the named direction with free sides, both by linear elasticity. Slopes are for the printed orientation under each equivalent plane or direction. The series takes at each sign the one that lowers the energy most, as if the defect could turn. Each charge is oriented and turned by itself, so the difference of two charges' printed slopes needn't be a level's. The values hold only for the printed form and its copies under the host's symmetry. Any form on an unlike site or along an unlike bond (basal instead of along c, or the reverse) wasn't strained, though it can lie close in energy and have slopes of the other sign.", "notes": [], "host_crystal": {"space_group": "P6_3mc", "a_b_c_Å": {"HSE06": [3.105, 3.105, 4.968], "DD-r²SCAN": [3.094, 3.094, 4.951], "r²SCAN": [3.107, 3.107, 4.979]}, "volume_per_atom_Å3": {"HSE06": 10.37, "DD-r²SCAN": 10.26, "r²SCAN": 10.41}, "bulk_modulus_GPa": {"HSE06": 212, "DD-r²SCAN": 220, "r²SCAN": 210}, "elastic_constants_in_HSE06_GPa": {"C11": 406, "C12": 140, "C13": 110, "C33": 381, "C44": 123, "C66": 133}, "band_gap_eV": {"HSE06": 5.62, "DD-r²SCAN": 6.79, "r²SCAN": 4.91}, "gap_under_pressure_meV_per_GPa": {"HSE06": 43.7, "DD-r²SCAN": 43.8, "r²SCAN": 42.1, "G₀W₀": 47.5}, "dipole_to_add_per_unit_charge_for_the_conduction_band_in_HSE06_eV": [12.2, 12.2, 4.4, 0.0, 0.0, 0.0]}, "states": [{"charge": 1, "net_spin_μB": 2, "structure_in_HSE06": {"point_group_within_0.04_Å": "m", "in_words": "One Hg has 2 N at 2.10 Å and 2 N at 2.25 to 2.26 Å, and lies 0.16 Å from a site of Al, which in the perfect crystal has 4 neighbours at a mean 1.89 Å. The largest moments, in μB, are 0.48 on N, 0.45 on N, 0.23 on Hg and 0.15 on N.", "nearest_atoms_Å": ["Hg 0.00 0.00 0.00", "N 1.66 -1.14 -0.58", "N -0.16 2.01 -0.58", "N -0.12 -0.07 2.25", "N -1.89 -1.09 -0.59"]}, "Bader_charges_and_volumes_in_HSE06": "Hg +0.77 e and 17.5 Å³; the perfect host's Al +2.48 e and 3.7 Å³; the perfect host's N -2.48 e and 17.0 Å³", "elastic_dipole_eV": {"HSE06": [10.3, 14.0, 19.1, 0.1, 0.2, -3.2], "DD-r²SCAN": [11.0, 14.9, 20.0, 0.1, 0.1, -3.4], "r²SCAN": [10.3, 13.8, 19.2, 0.2, 0.3, -3.0]}, "relaxation_volume_Å3": {"HSE06": 11.2, "DD-r²SCAN": 11.4, "r²SCAN": 11.3}, "relaxation_volume_with_the_Fermi_level_at_the_conduction_band_Å3": {"HSE06": 18.2, "DD-r²SCAN": 18.4, "r²SCAN": 18.0}, "slopes_of_the_formation_energy": {"meV_per_%_of_biaxial_strain": {"(0 0 1)": {"HSE06": -133, "DD-r²SCAN": -146, "r²SCAN": -135}}, "meV_per_%_of_strain_under_uniaxial_stress": {"[1 0 0], [1 1 0]": {"HSE06": -23, "DD-r²SCAN": -26, "r²SCAN": -26}, "[0 1 0]": {"HSE06": -95, "DD-r²SCAN": -103, "r²SCAN": -93}}}}, {"charge": 0, "net_spin_μB": 1, "structure_in_HSE06": {"point_group_within_0.04_Å": "3m", "in_words": "One Hg has 4 N at 2.16 to 2.26 Å, and lies on a site of Al, which in the perfect crystal has 4 neighbours at a mean 1.89 Å. The largest moments, in μB, are 0.46 on N and 0.12 on Hg.", "nearest_atoms_Å": ["Hg 0.00 0.00 0.00", "N 1.80 -1.04 -0.58", "N -1.80 -1.04 -0.58", "N 0.00 2.08 -0.58", "N 0.00 0.00 2.26"]}, "Bader_charges_and_volumes_in_HSE06": "Hg +0.71 e and 17.6 Å³", "elastic_dipole_eV": {"HSE06": [16.1, 16.1, 12.0, 0.0, 0.0, 0.0], "DD-r²SCAN": [16.8, 16.8, 12.8, 0.0, 0.0, 0.0], "r²SCAN": [16.2, 16.2, 11.9, 0.0, 0.0, 0.0]}, "relaxation_volume_Å3": {"HSE06": 11.0, "DD-r²SCAN": 11.1, "r²SCAN": 11.1}, "slopes_of_the_formation_energy": {"meV_per_%_of_biaxial_strain": {"(0 0 1)": {"HSE06": -253, "DD-r²SCAN": -263, "r²SCAN": -258}}, "meV_per_%_of_strain_under_uniaxial_stress": {"[1 0 0], [1 1 0], [0 1 0]": {"HSE06": -90, "DD-r²SCAN": -94, "r²SCAN": -92}}}}, {"charge": -1, "net_spin_μB": 0, "structure_in_HSE06": {"point_group_within_0.1_Å": "3m", "in_words": "One Hg has 4 N at 2.20 to 2.21 Å, and lies on a site of Al, which in the perfect crystal has 4 neighbours at a mean 1.89 Å. The host's other largest moves are N by 0.37 Å.", "nearest_atoms_Å": ["Hg 0.00 0.00 0.00", "N 1.79 -1.03 -0.75", "N -1.79 -1.03 -0.75", "N 0.00 2.07 -0.75", "N 0.00 0.00 2.21"]}, "Bader_charges_and_volumes_in_HSE06": "Hg +0.64 e and 17.8 Å³", "elastic_dipole_eV": {"HSE06": [18.3, 18.3, 10.6, 0.0, 0.0, 0.0], "DD-r²SCAN": [18.9, 18.9, 11.1, 0.0, 0.0, 0.0], "r²SCAN": [18.3, 18.3, 10.6, 0.0, 0.0, 0.0]}, "relaxation_volume_Å3": {"HSE06": 11.6, "DD-r²SCAN": 11.6, "r²SCAN": 11.8}, "relaxation_volume_with_the_Fermi_level_at_the_conduction_band_Å3": {"HSE06": 4.6, "DD-r²SCAN": 4.6, "r²SCAN": 5.0}, "slopes_of_the_formation_energy": {"meV_per_%_of_biaxial_strain": {"(0 0 1)": {"HSE06": -305, "DD-r²SCAN": -316, "r²SCAN": -308}}, "meV_per_%_of_strain_under_uniaxial_stress": {"[1 0 0], [1 1 0], [0 1 0]": {"HSE06": -108, "DD-r²SCAN": -113, "r²SCAN": -110}}}}], "levels": [{"transition": "(+1/0)", "above_the_valence_band_eV": {"HSE06": 0.58, "DD-r²SCAN": 1.06, "r²SCAN": 0.21}, "growth_of_its_distance_from_the_valence_band_meV_per_GPa": {"HSE06": -1, "DD-r²SCAN": -2, "r²SCAN": -1}, "growth_of_its_distance_from_the_conduction_band_meV_per_GPa": {"HSE06": 45, "DD-r²SCAN": 45, "r²SCAN": 43}}, {"transition": "(0/-1)", "above_the_valence_band_eV": {"HSE06": 1.23, "DD-r²SCAN": 1.73, "r²SCAN": 0.86}, "growth_of_its_distance_from_the_valence_band_meV_per_GPa": {"HSE06": 4, "DD-r²SCAN": 3, "r²SCAN": 4}, "growth_of_its_distance_from_the_conduction_band_meV_per_GPa": {"HSE06": 40, "DD-r²SCAN": 41, "r²SCAN": 38}}], "agreement_of_the_methods": "Each of the defect's volumes and slopes has 3 methods. Of the 15 that aren't close to zero, they agree on every sign, and their range is a median 4% of the largest size.", "series_in_HSE06": {"hydrostatic_pressure": {"volume_change_%": [-1.5, 0.0, 1.5], "pressure_GPa": [3.27, 0.0, -3.08], "band_gap_eV": [5.761, 5.623, 5.485], "charge_+1": {"change_in_formation_energy_meV": [224, 0, -219], "the_same_at_the_conduction_band_meV": [363, 0, -357], "mean_distance_from_Hg_to_its_4_nearest_N_Å": [2.164, 2.176, 2.189]}, "charge_0": {"change_in_formation_energy_meV": [221, 0, -216], "mean_distance_from_Hg_to_its_4_nearest_N_Å": [2.172, 2.184, 2.195]}, "charge_-1": {"change_in_formation_energy_meV": [232, 0, -227], "mean_distance_from_Hg_to_its_4_nearest_N_Å": [2.193, 2.203, 2.213]}, "(+1/0)_above_the_valence_band_eV": [0.572, 0.575, 0.579], "(0/-1)_above_the_valence_band_eV": [1.242, 1.231, 1.22]}, "biaxial_strain_on_(0 0 1)": {"strain_%": [-2.0, -1.0, 0.0, 1.0, 2.0], "stress_GPa": [-10.51, -5.05, 0.0, 4.65, 8.92], "volume_change_per_unit_strain": 1.42, "band_gap_eV": [6.014, 5.84, 5.623, 5.405, 5.189], "rise_of_the_valence_top_beyond_its_mean_slope_meV": [28, -2, 0, -4, -15], "charge_+1": {"change_in_formation_energy_meV": [283, 128, 0, -139, -287], "the_same_at_the_conduction_band_meV": [675, 346, 0, -357, -721], "mean_distance_from_Hg_to_its_4_nearest_N_Å": [2.153, 2.164, 2.176, 2.189, 2.203]}, "charge_0": {"change_in_formation_energy_meV": [509, 254, 0, -252, -499], "mean_distance_from_Hg_to_its_4_nearest_N_Å": [2.163, 2.173, 2.184, 2.194, 2.205]}, "charge_-1": {"change_in_formation_energy_meV": [570, 305, 0, -302, -600], "mean_distance_from_Hg_to_its_4_nearest_N_Å": [2.18, 2.191, 2.203, 2.215, 2.227]}, "(+1/0)_above_the_valence_band_eV": [0.801, 0.701, 0.575, 0.462, 0.363], "(0/-1)_above_the_valence_band_eV": [1.292, 1.281, 1.231, 1.18, 1.13]}, "uniaxial_stress_along_[1 0 0]_unless_another_is_named": {"strain_%": [-1.0, 0.0, 1.0], "stress_GPa": [-3.53, 0.0, 3.35], "volume_change_per_unit_strain": 0.51, "band_gap_eV": [5.698, 5.623, 5.544], "charge_+1": {"direction": ["[1 0 0]", null, "[0 1 0]"], "change_in_formation_energy_meV": [14, 0, -97], "the_same_at_the_conduction_band_meV": [89, 0, -175], "mean_distance_from_Hg_to_its_4_nearest_N_Å": [2.171, 2.176, 2.181]}, "charge_0": {"change_in_formation_energy_meV": [88, 0, -92], "mean_distance_from_Hg_to_its_4_nearest_N_Å": [2.18, 2.184, 2.187]}, "charge_-1": {"change_in_formation_energy_meV": [106, 0, -110], "mean_distance_from_Hg_to_its_4_nearest_N_Å": [2.199, 2.203, 2.207]}, "(+1/0)_above_the_valence_band_eV": [0.649, 0.575, 0.58], "(0/-1)_above_the_valence_band_eV": [1.249, 1.231, 1.213]}}, "run_times": ["HSE06 relaxation and search for lower states of the perfect supercell, in the DFT code (300 atoms): 30 s on one H100.", "HSE06 relaxation and search for lower states, in the DFT code, 3 runs (300 atoms): 29 to 35 s each on one H200.", "HSE06 relaxations and searches for lower states under strain of the perfect supercell, in the DFT code, 4 runs (300 atoms): 50 to 97 s each on one H200.", "HSE06 relaxations and searches for lower states under strain, in the DFT code, 3 runs (300 atoms): 170 to 188 s each on one H200.", "DD-r²SCAN relaxation and search for lower states of the perfect supercell, in the DFT code (300 atoms): 43 s on one H200.", "DD-r²SCAN relaxation and search for lower states, in the DFT code, 3 runs (300 atoms): 39 to 45 s each on one H200.", "r²SCAN relaxation and search for lower states of the perfect supercell, in the DFT code (300 atoms): 66 s on 16 vCPUs (AMD EPYC).", "r²SCAN relaxation and search for lower states, in the DFT code, 3 runs (300 atoms): 88 to 388 s each on 16 vCPUs (AMD EPYC, Intel Xeon)."]}